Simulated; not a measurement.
{"material": "P4/mmm NbRu(111) on R-3m KPrS₂(10-14)", "family": "metals on semiconductors and insulators", "design": {"substrate": "KPrS2", "film": "NbRu", "fit": 1}, "method": "One abrupt interface between two stoichiometric slabs in vacuum, at 0 K, with the film strained to the substrate. Indices are on the axes of each space group's standard setting. Each crystal was relaxed beforehand in r²SCAN+rVV10 in VASP. The learned potential PET-MAD ranked its faces and endings, and with D3 chose the arrangement, and but for magnetic metals and some other magnets set the film's thinning and inner displacements and each slab's far face, which DFT holds as they are. r²SCAN+rVV10 in our DFT code (PAW, 480 eV, dipole correction) relaxed up to 6 Å on each side of the interface, and the same atoms of each slab alone, for up to three pairs of endings. The values are those of the pair with the highest work of separation less the cost of its two cuts, which is the potential's less what the bare slabs gain in DFT. Band edges are those of the unstrained bulk crystals in HSE06, plus any spin–orbit shift from r²SCAN in VASP, lined up by the atoms' potentials in each slab's middle, and followed to the interface along any field there.", "check_against_measurements": {"summary": "The barriers were compared with published measurements on 249 pairs, whatever face was measured and with a pair's two barriers related by its measured gap, and were 0.45 eV off for electrons and 0.53 for holes (root mean square), with the largest misses on wide gaps. Their differences between two substrates under one metal beat predicting none, though for electrons only narrowly without the gaps of over 5 eV, but those between two metals on one substrate didn't: they were 0.44 eV off against 0.38, though 70% of those measured at 0.2 eV or more had the right sign. The works were compared with those of 62 pairs, mostly from liquid drops on ceramics or glass and then raised by 28% (the median by which the solid metals' calculated surface energies exceed their liquids' measured surface tensions), and were 0.76 J/m² too high on average, most of all on nitrides, SiC and diamond, and their differences were worse than predicting none (1.04 against 0.54 J/m²). The dipole is unchecked. Where two metals' barriers were calculated to differ by 0.65 eV or more, the measured difference was typically a third of that, so a ranking of metals is the calculation's, and may not hold in real contacts. The 25 electron barriers that were calculated at 0.6 eV or less, with 1.5 eV or more for holes, were 0.5 eV too low on average. About a fifth of the library was added after this comparison: most of its magnets, ordered alloys and semimetals, every crystal of over 24 atoms, and those with Pr, Nd or a noble gas. Eleven electron barriers with those metals, seven of them Cr's, were then 0.77 eV off, or 0.43 without Cr on BN, which was 2.2 eV too low. Three more were stopped unfinished.", "properties": {"electron barrier": {"bar": "missed, with an error in a change of substrate of 0.63 eV, against a bar of 0.40 and 1.31 for predicting no change", "least_change_taken_as_resolved": "0.65 eV"}, "hole barrier": {"bar": "missed, with an error in a change of substrate of 0.80 eV, against a bar of 0.40 and 1.71 for predicting no change", "least_change_taken_as_resolved": "0.8 eV"}}, "failed": {"a barrier's change between two metals on one substrate": "an error of 0.44 eV, against a bar of 0.40 and 0.38 for predicting no change", "work of separation": "an error in a change of 1.04 J/m², against a bar of 0.45 and 0.54 for predicting no change"}}, "known_limit": "Against measurements of liquid metals on crystals with a gap, this method's works of separation did worse than predicting no change. They are those of ideal, clean faces, and can be many times the measured ones, above all on diamond, SiC and nitrides.", "warnings": ["The 4f electrons of Pr are held in the core, as for a trivalent atom, by pslibrary's PAW files with an added f projector that was set by agreement with VASP.", "In real KPrS₂, 4f levels can lie inside this gap, which may then be narrower, and neither code has them.", "Nothing tests how far the two crystals would react in time, or whether this interface could be grown. Other faces, endings or oxygen contents can give very different values."], "substrate": {"formula": "KPrS2", "space_group": "R-3m", "lattice_lengths_A": [4.207, 4.207, 21.896], "face": "(10-14)", "cells_in_the_ending": 1, "outer_planes_before_relaxing": "KPrS, S at 0.3 Å", "on_the_relaxed_bare_face": "each element's outermost atom lies at a depth of 0.0 Å for S, 0.0 Å for K and 0.3 Å for Pr", "hse06_gap_eV": 3.08, "r2scan_rvv10_gap_without_spin_orbit_coupling_eV": 2.54, "spin_orbit_coupling_included": true, "bare_ionisation_energy_eV": 5.39, "bare_electron_affinity_eV": 2.32}, "film": {"formula": "NbRu", "space_group": "P4/mmm", "lattice_lengths_A": [3.039, 3.039, 3.399], "face": "(111)", "cells_in_the_ending": 1, "outer_planes_before_relaxing": "Ru, Nb at 0.9 Å, Ru at 1.8 Å, Nb at 2.7 Å", "on_the_relaxed_bare_face": "each element's outermost atom lies at a depth of 0.0 Å for Ru and 0.5 Å for Nb", "note": "The lattice lengths are the unstrained crystal's, and the bare levels the strained film's.", "bare_work_function_eV": 4.35}, "fit": "4 cells of NbRu(111) on 2 of KPrS₂(10-14), with [11-2] along [1-210], in 73.8 Å² and 104 atoms; the film is strained by +4.6% and +2.0% in the plane and −4.2% along its normal", "values": {"electron_barrier_eV": 0.53, "hole_barrier_eV": 2.54, "work_of_separation_J_per_m2": 1.77, "shortest_distance_across_A": 2.42, "interface_dipole_eV": 1.5}, "standard_errors": {}, "definitions": {"electron_barrier_eV": "The substrate's conduction edge less the Fermi level.", "hole_barrier_eV": "The Fermi level less the substrate's valence edge.", "work_of_separation_J_per_m2": "The energy to part the interface into two relaxed slabs, with the film still strained.", "shortest_distance_across_A": "The shortest distance between an atom of the substrate and one of the film.", "interface_dipole_eV": "How far joining raises the film's levels against the substrate's, from where a common vacuum level puts them."}, "search": ["the learned potential PET-MAD, with D3's dispersion, relaxed 32 placings of 2 pairs of endings, and has a work of separation of 1.83 J/m² for this one", "KPrS₂ ends, before relaxing and in one cell of its face, in KPrS, S at 0.3 Å", "NbRu ends, before relaxing and in one cell of its face, in Ru, Nb at 0.9 Å, Ru at 1.8 Å, Nb at 2.7 Å", "the potential has no spin, and was given La in place of Pr"], "other_endings": ["in the same DFT with NbRu ending in Nb, Ru at 0.9 Å, Nb at 1.8 Å, Ru at 2.7 Å, which ranks 0.18 J/m² behind: electron barrier 0.27 eV, hole barrier 2.80 eV, dipole +0.83 eV and work of separation 1.62 J/m², with a bare work function of 3.42 eV for NbRu and Nb–S nearest across (its joined cell's furthest atom, of S, moved 1.19 Å)"], "bonding": "shortest distance across 2.42 Å (Ru–S, the film's atom first); contacts within 1.17 times their covalent radii and 0.7 Å of both atoms' shortest: Ru–S 5.4 per nm² at 2.42–2.59 Å, Nb–S 5.4 per nm² at 2.58–2.90 Å, Ru–Pr 2.7 per nm² at 2.80–2.84 Å, Ru–K 2.7 per nm² at 2.99–3.03 Å, Nb–Pr 2.7 per nm² at 3.26–3.27 Å, Nb–K 1.4 per nm² at 3.44 Å", "structure": {"cell_A": [[8.415, 0.0, 0.0], [0.0, 8.768, 0.0], [0.0, 0.0, 43.2]], "symbols": "S K Pr S S K Pr S S K Pr S S K Pr S S K Pr S S K Pr S S K Pr S S K Pr S S K Pr S S K Pr S S K Pr S S K Pr S Nb Ru Nb Ru Nb Ru Nb Ru Nb Ru Nb Ru Nb Ru Nb Ru Nb Ru Nb Ru Nb Ru Nb Ru Nb Ru Nb Ru Nb Ru Nb Ru Nb Ru Nb Ru Nb Ru Nb Ru Nb Ru Nb Ru Nb Ru Nb Ru Nb Ru Nb Ru Nb Ru Nb Ru", "substrate_atoms": 48, "positions_from_the_learned_potential_A": [[4.21, 1.02, 7.42], [2.11, 7.36, 7.49], [2.1, 2.86, 7.67], [8.41, 4.88, 7.72], [2.1, 3.03, 10.48], [4.21, 0.63, 10.59], [4.21, 5.05, 10.58], [2.1, 7.01, 10.74], [4.21, 5.13, 13.51], [2.1, 2.71, 13.66], [2.1, 7.09, 13.66], [0.0, 0.29, 13.81], [2.1, 7.15, 16.54], [4.21, 4.73, 16.69], [4.21, 0.35, 16.69], [2.1, 2.31, 16.85], [4.21, 0.45, 19.58], [2.12, 6.78, 19.71], [2.09, 2.42, 19.75], [8.41, 4.38, 19.95], [2.05, 2.4, 22.84], [0.05, 0.24, 22.55], [0.03, 4.74, 22.87], [2.06, 6.7, 23.01], [0.0, 1.02, 7.42], [6.31, 7.36, 7.49], [6.31, 2.86, 7.67], [4.21, 4.88, 7.72], [6.31, 3.03, 10.48], [8.41, 0.63, 10.59], [8.41, 5.05, 10.58], [6.31, 7.01, 10.74], [8.41, 5.13, 13.51], [6.31, 2.71, 13.66], [6.31, 7.09, 13.66], [4.21, 0.29, 13.81], [6.31, 7.15, 16.54], [8.41, 4.73, 16.69], [8.41, 0.35, 16.69], [6.31, 2.31, 16.85], [8.41, 0.44, 19.57], [6.3, 6.77, 19.72], [6.32, 2.41, 19.75], [4.2, 4.35, 19.95], [6.3, 2.23, 22.87], [4.26, 8.6, 22.51], [4.24, 4.17, 22.89], [6.24, 6.47, 23.0], [0.99, 3.32, 35.78], [6.53, 3.32, 35.02], [7.95, 1.13, 34.43], [5.13, 1.13, 33.37], [6.6, 3.33, 32.49], [7.98, 1.13, 31.7], [5.31, 1.14, 30.73], [6.82, 3.33, 29.86], [0.03, 1.13, 29.06], [5.82, 1.14, 28.01], [7.17, 3.32, 27.3], [0.15, 1.1, 26.44], [5.72, 1.14, 25.35], [7.16, 3.38, 24.89], [5.2, 5.51, 35.78], [2.32, 5.52, 35.02], [3.74, 3.32, 34.43], [0.92, 3.32, 33.37], [2.39, 5.52, 32.49], [3.77, 3.32, 31.7], [1.11, 3.33, 30.73], [2.61, 5.52, 29.86], [4.24, 3.32, 29.06], [1.61, 3.31, 28.03], [2.95, 5.52, 27.31], [4.41, 3.33, 26.43], [1.53, 3.28, 25.41], [2.96, 5.45, 24.91], [0.99, 7.71, 35.78], [6.53, 7.71, 35.02], [7.95, 5.51, 34.43], [5.13, 5.51, 33.37], [6.6, 7.71, 32.49], [7.98, 5.52, 31.7], [5.31, 5.52, 30.73], [6.82, 7.71, 29.86], [0.03, 5.52, 29.06], [5.8, 5.52, 28.04], [7.16, 7.72, 27.27], [0.2, 5.5, 26.44], [5.75, 5.55, 25.43], [7.15, 7.75, 24.89], [5.2, 1.13, 35.78], [2.32, 1.13, 35.02], [3.74, 7.71, 34.43], [0.92, 7.71, 33.37], [2.39, 1.13, 32.49], [3.77, 7.71, 31.7], [1.11, 7.71, 30.73], [2.61, 1.14, 29.86], [4.23, 7.73, 29.05], [1.59, 7.71, 28.02], [2.95, 1.13, 27.24], [4.36, 7.75, 26.44], [1.49, 7.71, 25.36], [2.92, 1.14, 24.86]], "relaxed_positions_A": [[4.21, 1.02, 7.42], [2.11, 7.36, 7.49], [2.1, 2.86, 7.67], [8.41, 4.88, 7.72], [2.1, 3.03, 10.48], [4.21, 0.63, 10.59], [4.21, 5.05, 10.58], [2.1, 7.01, 10.74], [4.21, 5.13, 13.51], [2.1, 2.71, 13.66], [2.1, 7.09, 13.66], [0.0, 0.29, 13.81], [2.1, 7.15, 16.54], [4.21, 4.73, 16.69], [4.21, 0.35, 16.69], [2.1, 2.31, 16.85], [4.22, 0.43, 19.53], [2.14, 6.74, 19.72], [2.11, 2.39, 19.74], [8.43, 4.34, 19.89], [2.06, 2.33, 22.75], [0.08, 0.12, 22.46], [0.09, 4.69, 22.81], [2.14, 6.64, 23.02], [0.0, 1.02, 7.42], [6.31, 7.36, 7.49], [6.31, 2.86, 7.67], [4.21, 4.88, 7.72], [6.31, 3.03, 10.48], [8.41, 0.63, 10.59], [8.41, 5.05, 10.58], [6.31, 7.01, 10.74], [8.41, 5.13, 13.51], [6.31, 2.71, 13.66], [6.31, 7.09, 13.66], [4.21, 0.29, 13.81], [6.31, 7.15, 16.54], [8.41, 4.73, 16.69], [8.41, 0.35, 16.69], [6.31, 2.31, 16.85], [8.43, 0.4, 19.52], [6.31, 6.72, 19.72], [6.34, 2.38, 19.74], [4.22, 4.31, 19.92], [6.44, 2.23, 22.75], [4.33, 8.58, 22.44], [4.32, 4.02, 22.83], [6.24, 6.37, 22.98], [0.86, 3.27, 35.74], [6.41, 3.27, 34.98], [7.82, 1.08, 34.39], [5.0, 1.08, 33.32], [6.48, 3.27, 32.45], [7.85, 1.08, 31.66], [5.19, 1.08, 30.69], [6.69, 3.27, 29.82], [-0.09, 1.07, 28.95], [5.74, 1.08, 27.96], [7.06, 3.31, 27.3], [0.08, 1.04, 26.36], [5.69, 1.12, 25.32], [7.13, 3.35, 24.89], [5.07, 5.46, 35.74], [2.2, 5.46, 34.98], [3.61, 3.27, 34.39], [0.8, 3.27, 33.32], [2.27, 5.46, 32.45], [3.65, 3.27, 31.66], [0.98, 3.27, 30.69], [2.48, 5.46, 29.82], [4.12, 3.23, 28.96], [1.52, 3.26, 28.0], [2.82, 5.48, 27.28], [4.37, 3.29, 26.35], [1.49, 3.19, 25.35], [2.96, 5.35, 24.89], [0.86, 7.65, 35.74], [6.41, 7.65, 34.98], [7.82, 5.46, 34.39], [5.0, 5.46, 33.32], [6.48, 7.66, 32.45], [7.85, 5.46, 31.66], [5.19, 5.46, 30.69], [6.69, 7.66, 29.82], [-0.1, 5.44, 28.95], [5.54, 5.46, 28.08], [7.05, 7.62, 27.23], [0.23, 5.44, 26.33], [5.66, 5.52, 25.39], [7.17, 7.7, 24.85], [5.07, 1.08, 35.74], [2.2, 1.08, 34.98], [3.61, 7.65, 34.39], [0.8, 7.65, 33.32], [2.27, 1.08, 32.45], [3.65, 7.65, 31.66], [0.98, 7.66, 30.69], [2.48, 1.08, 29.82], [4.11, 7.73, 28.97], [1.45, 7.68, 28.02], [2.84, 1.07, 27.21], [4.29, 7.7, 26.37], [1.43, 7.62, 25.29], [2.94, 1.06, 24.82]], "largest_force_eV_per_A": 0.079}, "run_times": ["structure search with the learned potential PET-MAD and D3 (104 atoms): 211 s on 16 vCPUs (AMD EPYC).", "r²SCAN+rVV10 potentials and edges of a bulk crystal in our DFT code (4 atoms): 5 s on 16 vCPUs (AMD EPYC).", "HSE06 band edges of a bulk crystal in our DFT code (4 atoms): 12 s on 16 vCPUs (AMD EPYC).", "r²SCAN+rVV10 relaxation of a slab in our DFT code, 5 runs (48 to 104 atoms): 55 to 612 s each on 16 vCPUs (AMD EPYC, Intel Xeon).", "r²SCAN+rVV10 single point of a slab in our DFT code, 5 runs (48 to 104 atoms): 46 to 254 s each on 16 vCPUs (AMD EPYC)."]}